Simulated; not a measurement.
{"series": "Adsorption of the compounds MH4 on β-Si₃N₄(0001) with 6.0 F and 6.0 NH per nm²", "what_changes": "the central atom M", "about": "These values are gathered from the members' own records, and the series may have further members that aren't given here. A pair of members is compared in the methods that have both. The methods disagree on it if two put it in opposite orders, each by more than any stated margin, and it's otherwise too close to tell if one is within that margin. Signs are counted likewise. A percentage is null where the mean size is within the margin. Agreement between methods doesn't show that they're right.", "quantities": [{"quantity": "adsorption energy, in eV", "methods_and_checks": ["Plane-wave PAW DFT, with one adsorbate in a periodic slab's cell. A learned potential proposed the poses, r²SCAN+rVV10 relaxed the best, and the other functionals took its lowest structure, which they relaxed again on metals and left as it was elsewhere, so another form may be lower in them. Each value is for the lowest structure found in which the adsorbate stays whole, counted from the clean slab and the free adsorbate, and is negative for binding. A member that reacted in every start, or in effect in its lowest structure, is missing. Reactions weren't searched for and no barrier was calculated, so a member with no remark on a lower product may be only metastable too. Members can also differ in their cell, as each one's coverage shows, and unlike surfaces in their slab's thickness and in how fully they're ended."], "members": [{"member": "CH4", "note": "0.7 per nm²; no bond to the surface; its class is unchecked against measurements", "r²SCAN+rVV10": -0.19, "rev-vdW-DF2": -0.14, "RPBE-D3": -0.18, "HSE06-D3": -0.18, "ωB97M-V": -0.19}, {"member": "SiH4", "note": "0.7 per nm²; no bond to the surface; its class is unchecked against measurements", "r²SCAN+rVV10": -0.26, "rev-vdW-DF2": -0.23, "RPBE-D3": -0.25, "HSE06-D3": -0.31, "ωB97M-V": -0.29}, {"member": "GeH4", "note": "0.7 per nm²; no bond to the surface; its class is unchecked against measurements", "r²SCAN+rVV10": -0.26, "rev-vdW-DF2": -0.22, "RPBE-D3": -0.26, "HSE06-D3": -0.32, "ωB97M-V": -0.29}], "agreement": {"margin": 0.05, "all methods": {"on_each_member's_sign": {"agree": 3, "disagree": 0}, "on_each_pair's_order": {"agree": 2, "disagree": 0, "too_close_to_tell": 1}}, "rev-vdW-DF2 against r²SCAN+rVV10": {"on_each_member's_sign": {"agree": 3, "disagree": 0}, "on_each_pair's_order": {"agree": 2, "disagree": 0, "too_close_to_tell": 1}, "mean_difference": 0.04, "mean_absolute_difference_as_percent_of_the_mean_size": 16.9, "mean_absolute_difference_in_changes_between_members_as_percent_of_their_mean_size": null}, "RPBE-D3 against r²SCAN+rVV10": {"on_each_member's_sign": {"agree": 3, "disagree": 0}, "on_each_pair's_order": {"agree": 2, "disagree": 0, "too_close_to_tell": 1}, "mean_difference": 0.00667, "mean_absolute_difference_as_percent_of_the_mean_size": 2.8, "mean_absolute_difference_in_changes_between_members_as_percent_of_their_mean_size": null}, "HSE06-D3 against r²SCAN+rVV10": {"on_each_member's_sign": {"agree": 3, "disagree": 0}, "on_each_pair's_order": {"agree": 2, "disagree": 0, "too_close_to_tell": 1}, "mean_difference": -0.0333, "mean_absolute_difference_as_percent_of_the_mean_size": 16.9, "mean_absolute_difference_in_changes_between_members_as_percent_of_their_mean_size": null}, "ωB97M-V against r²SCAN+rVV10": {"on_each_member's_sign": {"agree": 3, "disagree": 0}, "on_each_pair's_order": {"agree": 2, "disagree": 0, "too_close_to_tell": 1}, "mean_difference": -0.02, "mean_absolute_difference_as_percent_of_the_mean_size": 8.5, "mean_absolute_difference_in_changes_between_members_as_percent_of_their_mean_size": null}}}]}